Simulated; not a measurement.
{"series": "Ordered monolayers: R = octyl; Si(111), with one OH on each top Si atom; 3.13 molecules per nm²", "what_changes": "the head", "about": "These values are gathered from the members' own records, and the series may have further members that aren't given here. A pair of members is compared in the methods that have both. The methods disagree on it if two put it in opposite orders, each by more than any stated margin, and it's otherwise too close to tell if one is within that margin. Signs are counted likewise. A percentage is null where the mean size is within the margin. Agreement between methods doesn't show that they're right.", "quantities": [{"quantity": "the energy of the equation, per molecule, in eV", "methods_and_checks": ["Plane-wave PAW DFT in VASP 6.6.1, at 0 K with no vibrations. rev-vdW-DF2 relaxed the structures, and r²SCAN+rVV10, optB88-vdW and BEEF-vdW are single points on those. These calculations missed our marks against measured monolayers, as their changes of work function are off by 69 to 87%, mostly too negative, and their energies are unchecked. A second, harder search of 55 random layers found a packing over 0.1 eV lower for 3 of them, by up to 0.3 eV (16%). It moved their changes of work function, which depend strongly on the packing, by about 0.14 eV (12%) on average, and by up to 1.6 eV."], "members": [{"member": "O–H* + R–Si(OH)₃ → O–Si(OH)₂R* + H₂O", "rev-vdW-DF2": -1.64, "r²SCAN+rVV10": -1.62, "optB88-vdW": -1.97, "BEEF-vdW": -1.2}, {"member": "O–H* + R–SiMe₂(NMe₂) → O–SiMe₂R* + HNMe₂", "note": "This layer is overcrowded: in rev-vdW-DF2 that of 2.61 per nm², at -1.26 eV a molecule, is lower even per area. One of the face's O has moved by 0.9 Å under the layer, and the values include that change of the face.", "rev-vdW-DF2": -0.9, "r²SCAN+rVV10": -0.95, "optB88-vdW": -1.24, "BEEF-vdW": -0.6}], "agreement": {"margin": 0.1, "all methods": {"on_each_member's_sign": {"agree": 2, "disagree": 0}, "on_each_pair's_order": {"agree": 1, "disagree": 0}}, "r²SCAN+rVV10 against rev-vdW-DF2": {"on_each_member's_sign": {"agree": 2, "disagree": 0}, "on_each_pair's_order": {"agree": 1, "disagree": 0}, "mean_difference": -0.015, "mean_absolute_difference_as_percent_of_the_mean_size": 2.8, "mean_absolute_difference_in_changes_between_members_as_percent_of_their_mean_size": 9.5}, "optB88-vdW against rev-vdW-DF2": {"on_each_member's_sign": {"agree": 2, "disagree": 0}, "on_each_pair's_order": {"agree": 1, "disagree": 0}, "mean_difference": -0.335, "mean_absolute_difference_as_percent_of_the_mean_size": 26.4, "mean_absolute_difference_in_changes_between_members_as_percent_of_their_mean_size": 1.4}, "BEEF-vdW against rev-vdW-DF2": {"on_each_member's_sign": {"agree": 2, "disagree": 0}, "on_each_pair's_order": {"agree": 1, "disagree": 0}, "mean_difference": 0.37, "mean_absolute_difference_as_percent_of_the_mean_size": 29.1, "mean_absolute_difference_in_changes_between_members_as_percent_of_their_mean_size": 18.9}}}, {"quantity": "the change of work function, in eV", "methods_and_checks": ["Plane-wave PAW DFT in VASP 6.6.1, at 0 K with no vibrations. rev-vdW-DF2 relaxed the structures, and r²SCAN+rVV10, optB88-vdW and BEEF-vdW are single points on those. These calculations missed our marks against measured monolayers, as their changes of work function are off by 69 to 87%, mostly too negative, and their energies are unchecked. A second, harder search of 55 random layers found a packing over 0.1 eV lower for 3 of them, by up to 0.3 eV (16%). It moved their changes of work function, which depend strongly on the packing, by about 0.14 eV (12%) on average, and by up to 1.6 eV."], "members": [{"member": "O–H* + R–Si(OH)₃ → O–Si(OH)₂R* + H₂O", "rev-vdW-DF2": 0.28, "r²SCAN+rVV10": 0.32, "optB88-vdW": 0.28, "BEEF-vdW": 0.25}, {"member": "O–H* + R–SiMe₂(NMe₂) → O–SiMe₂R* + HNMe₂", "note": "This layer is overcrowded: in rev-vdW-DF2 that of 2.61 per nm², at -1.26 eV a molecule, is lower even per area. One of the face's O has moved by 0.9 Å under the layer, and the values include that change of the face.", "rev-vdW-DF2": -0.33, "r²SCAN+rVV10": -0.3, "optB88-vdW": -0.33, "BEEF-vdW": -0.36}], "agreement": {"margin": 0.3, "all methods": {"on_each_member's_sign": {"agree": 0, "disagree": 0, "too_close_to_tell": 2}, "on_each_pair's_order": {"agree": 1, "disagree": 0}}, "r²SCAN+rVV10 against rev-vdW-DF2": {"on_each_member's_sign": {"agree": 0, "disagree": 0, "too_close_to_tell": 2}, "on_each_pair's_order": {"agree": 1, "disagree": 0}, "mean_difference": 0.035, "mean_absolute_difference_as_percent_of_the_mean_size": 11.5, "mean_absolute_difference_in_changes_between_members_as_percent_of_their_mean_size": 1.6}, "optB88-vdW against rev-vdW-DF2": {"on_each_member's_sign": {"agree": 1, "disagree": 0, "too_close_to_tell": 1}, "on_each_pair's_order": {"agree": 1, "disagree": 0}, "mean_difference": 0.0, "mean_absolute_difference_as_percent_of_the_mean_size": 0.0, "mean_absolute_difference_in_changes_between_members_as_percent_of_their_mean_size": 0.0}, "BEEF-vdW against rev-vdW-DF2": {"on_each_member's_sign": {"agree": 1, "disagree": 0, "too_close_to_tell": 1}, "on_each_pair's_order": {"agree": 1, "disagree": 0}, "mean_difference": -0.03, "mean_absolute_difference_as_percent_of_the_mean_size": 9.8, "mean_absolute_difference_in_changes_between_members_as_percent_of_their_mean_size": 0.0}}}]}